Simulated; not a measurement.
{"series": "Diffusion of Zn in place of Al, with one Al vacancy, along grain boundaries of RhAl (CsCl type)", "what_changes": "the boundary", "about": "These values are gathered from the members' own records, and the series may have further members that aren't given here. A pair of members is compared in the methods that have both. The methods disagree on it if two put it in opposite orders, each by more than any stated margin, and it's otherwise too close to tell if one is within that margin. Signs are counted likewise. A percentage is null where the mean size is within the margin. Agreement between methods doesn't show that they're right.", "quantities": [{"quantity": "migration barrier in the easiest direction, in eV", "methods_and_checks": ["r²SCAN forms and saddles in the DFT code, from a learned potential's search, with the other methods as single points on those structures, scaled to their own lattices. They're at 0 K, with one defect in a small periodic cell. Each migration barrier counts from the lowest state in its own cell, so a boundary that binds the mover can have a higher one than the crystal and still carry more. A migration barrier leaves out the cost of forming the defect. Antisites weren't sought beside a guest, while one of the host's own defects stands for any small group that was found with that atom less or more. Too few measurements could be compared to pass or fail our migration barriers in conducting compounds. The mean error of r²SCAN was 1.56 eV for 3 loosely measured activation energies of guests in films of TiN (205% of their size, with all of ours too high). Such measurements disagree widely, and a film may have open gaps between its grains."], "members": [{"member": "Σ3 (112)[1-10] symmetric tilt boundary", "r²SCAN": 2.03, "PBEsol": 2.0, "RPBE": 1.76}, {"member": "Σ5 (310)[001] symmetric tilt boundary", "r²SCAN": 1.09, "PBEsol": 1.1, "RPBE": 0.95}, {"member": "Σ3 (111)[1-10] symmetric tilt boundary", "r²SCAN": 2.07, "PBEsol": 2.17, "RPBE": 1.86}], "agreement": {"margin": 0.05, "all methods": {"on_each_member's_sign": {"agree": 3, "disagree": 0}, "on_each_pair's_order": {"agree": 2, "disagree": 0, "too_close_to_tell": 1}}, "PBEsol against r²SCAN": {"on_each_member's_sign": {"agree": 3, "disagree": 0}, "on_each_pair's_order": {"agree": 2, "disagree": 0, "too_close_to_tell": 1}, "mean_difference": 0.0267, "mean_absolute_difference_as_percent_of_the_mean_size": 2.7, "mean_absolute_difference_in_changes_between_members_as_percent_of_their_mean_size": 13.3}, "RPBE against r²SCAN": {"on_each_member's_sign": {"agree": 3, "disagree": 0}, "on_each_pair's_order": {"agree": 2, "disagree": 0, "too_close_to_tell": 1}, "mean_difference": -0.207, "mean_absolute_difference_as_percent_of_the_mean_size": 11.9, "mean_absolute_difference_in_changes_between_members_as_percent_of_their_mean_size": 13.3}}}, {"quantity": "segregation energy of the lowest state, in eV (negative where it's bound)", "methods_and_checks": ["r²SCAN forms and saddles in the DFT code, from a learned potential's search, with the other methods as single points on those structures, scaled to their own lattices. They're at 0 K, with one defect in a small periodic cell. Each migration barrier counts from the lowest state in its own cell, so a boundary that binds the mover can have a higher one than the crystal and still carry more. A migration barrier leaves out the cost of forming the defect. Antisites weren't sought beside a guest, while one of the host's own defects stands for any small group that was found with that atom less or more. Too few measurements could be compared to pass or fail our migration barriers in conducting compounds. The mean error of r²SCAN was 1.56 eV for 3 loosely measured activation energies of guests in films of TiN (205% of their size, with all of ours too high). Such measurements disagree widely, and a film may have open gaps between its grains. The perfect crystal's energy, from which a segregation energy counts, is corrected to a cell of 432 sites, by r²SCAN's change there, in every method. "], "members": [{"member": "Σ3 (112)[1-10] symmetric tilt boundary", "r²SCAN": 0.27, "PBEsol": 0.23, "RPBE": 0.26}, {"member": "Σ5 (310)[001] symmetric tilt boundary", "r²SCAN": -0.22, "PBEsol": -0.3, "RPBE": -0.18}, {"member": "Σ3 (111)[1-10] symmetric tilt boundary", "r²SCAN": -0.67, "PBEsol": -0.92, "RPBE": -0.64}], "agreement": {"margin": 0.05, "all methods": {"on_each_member's_sign": {"agree": 3, "disagree": 0}, "on_each_pair's_order": {"agree": 3, "disagree": 0}}, "PBEsol against r²SCAN": {"on_each_member's_sign": {"agree": 3, "disagree": 0}, "on_each_pair's_order": {"agree": 3, "disagree": 0}, "mean_difference": -0.123, "mean_absolute_difference_as_percent_of_the_mean_size": 31.9, "mean_absolute_difference_in_changes_between_members_as_percent_of_their_mean_size": 22.3}, "RPBE against r²SCAN": {"on_each_member's_sign": {"agree": 3, "disagree": 0}, "on_each_pair's_order": {"agree": 3, "disagree": 0}, "mean_difference": 0.02, "mean_absolute_difference_as_percent_of_the_mean_size": 6.9, "mean_absolute_difference_in_changes_between_members_as_percent_of_their_mean_size": 5.3}}}, {"quantity": "migration barrier in the easiest direction less the perfect crystal's, in eV", "methods_and_checks": ["r²SCAN forms and saddles in the DFT code, from a learned potential's search, with the other methods as single points on those structures, scaled to their own lattices. They're at 0 K, with one defect in a small periodic cell. Each migration barrier counts from the lowest state in its own cell, so a boundary that binds the mover can have a higher one than the crystal and still carry more. A migration barrier leaves out the cost of forming the defect. Antisites weren't sought beside a guest, while one of the host's own defects stands for any small group that was found with that atom less or more. Too few measurements could be compared to pass or fail our migration barriers in conducting compounds. The mean error of r²SCAN was 1.56 eV for 3 loosely measured activation energies of guests in films of TiN (205% of their size, with all of ours too high). Such measurements disagree widely, and a film may have open gaps between its grains."], "members": [{"member": "Σ3 (112)[1-10] symmetric tilt boundary", "r²SCAN": -0.22, "PBEsol": -0.18, "RPBE": -0.21}, {"member": "Σ5 (310)[001] symmetric tilt boundary", "r²SCAN": -1.15, "PBEsol": -1.09, "RPBE": -1.02}, {"member": "Σ3 (111)[1-10] symmetric tilt boundary", "r²SCAN": -0.17, "PBEsol": -0.01, "RPBE": -0.11}], "agreement": {"margin": 0.05, "all methods": {"on_each_member's_sign": {"agree": 2, "disagree": 0, "too_close_to_tell": 1}, "on_each_pair's_order": {"agree": 2, "disagree": 0, "too_close_to_tell": 1}}, "PBEsol against r²SCAN": {"on_each_member's_sign": {"agree": 2, "disagree": 0, "too_close_to_tell": 1}, "on_each_pair's_order": {"agree": 2, "disagree": 0, "too_close_to_tell": 1}, "mean_difference": 0.0867, "mean_absolute_difference_as_percent_of_the_mean_size": 16.9, "mean_absolute_difference_in_changes_between_members_as_percent_of_their_mean_size": 12.2}, "RPBE against r²SCAN": {"on_each_member's_sign": {"agree": 3, "disagree": 0}, "on_each_pair's_order": {"agree": 2, "disagree": 0, "too_close_to_tell": 1}, "mean_difference": 0.0667, "mean_absolute_difference_as_percent_of_the_mean_size": 13.0, "mean_absolute_difference_in_changes_between_members_as_percent_of_their_mean_size": 12.2}}}, {"quantity": "activation energy of that mover's dilute flux in the easiest direction less the perfect crystal's, in eV (with the segregation energy counted)", "methods_and_checks": ["r²SCAN forms and saddles in the DFT code, from a learned potential's search, with the other methods as single points on those structures, scaled to their own lattices. They're at 0 K, with one defect in a small periodic cell. Each migration barrier counts from the lowest state in its own cell, so a boundary that binds the mover can have a higher one than the crystal and still carry more. A migration barrier leaves out the cost of forming the defect. Antisites weren't sought beside a guest, while one of the host's own defects stands for any small group that was found with that atom less or more. Too few measurements could be compared to pass or fail our migration barriers in conducting compounds. The mean error of r²SCAN was 1.56 eV for 3 loosely measured activation energies of guests in films of TiN (205% of their size, with all of ours too high). Such measurements disagree widely, and a film may have open gaps between its grains. The perfect crystal's energy, from which a segregation energy counts, is corrected to a cell of 432 sites, by r²SCAN's change there, in every method. "], "members": [{"member": "Σ3 (112)[1-10] symmetric tilt boundary", "r²SCAN": 0.05, "PBEsol": 0.05, "RPBE": 0.05}, {"member": "Σ5 (310)[001] symmetric tilt boundary", "r²SCAN": -1.37, "PBEsol": -1.39, "RPBE": -1.2}, {"member": "Σ3 (111)[1-10] symmetric tilt boundary", "r²SCAN": -0.84, "PBEsol": -0.92, "RPBE": -0.75}], "agreement": {"margin": 0.05, "all methods": {"on_each_member's_sign": {"agree": 2, "disagree": 0, "too_close_to_tell": 1}, "on_each_pair's_order": {"agree": 3, "disagree": 0}}, "PBEsol against r²SCAN": {"on_each_member's_sign": {"agree": 2, "disagree": 0, "too_close_to_tell": 1}, "on_each_pair's_order": {"agree": 3, "disagree": 0}, "mean_difference": -0.0333, "mean_absolute_difference_as_percent_of_the_mean_size": 4.4, "mean_absolute_difference_in_changes_between_members_as_percent_of_their_mean_size": 5.6}, "RPBE against r²SCAN": {"on_each_member's_sign": {"agree": 2, "disagree": 0, "too_close_to_tell": 1}, "on_each_pair's_order": {"agree": 3, "disagree": 0}, "mean_difference": 0.0867, "mean_absolute_difference_as_percent_of_the_mean_size": 11.5, "mean_absolute_difference_in_changes_between_members_as_percent_of_their_mean_size": 12.0}}}]}